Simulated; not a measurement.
{"series": "Thermal ALD on Ru(10-11) from Ru(acac)2(CO)2", "what_changes": "the co-reactant", "about": "These values are gathered from the members' own records, and the series may have further members that aren't given here. A pair of members is compared in the methods that have both. The methods disagree on it if two put it in opposite orders, each by more than any stated margin, and it's otherwise too close to tell if one is within that margin. Signs are counted likewise. A percentage is null where the mean size is within the margin. Agreement between methods doesn't show that they're right.", "quantities": [{"quantity": "the lowest temperature at which the film grows, limited or not, in K", "methods_and_checks": ["Our own mean-field simulations of thermal ALD on one face of the film, every 25 °C from 50 to 650 °C, with rate constants from plane-wave DFT: rev-vdW-DF2's structures and vibrations, and each functional's single points. Doses are 10 Pa of the precursor for 2 s and 100 Pa of each co-reactant for 10 s. optB88-vdW is close kin to rev-vdW-DF2, and RPBE has no dispersion, which can give a molecule a false barrier to landing. The model has only the film's own surface and buries free carbon only where a quantity says so, so it can miss the decomposition that ends a real window. It assumes that by-products never return, so that an uphill cycle can run, that a dose of Si or B limits itself, and that just one layer of a compound film can react in a cycle, and mixes freely. It also assumes that H and a co-reactant's own species don't crowd the precursor's, though in DFT's layers they do. Many windows rest on that, so a note gives rev-vdW-DF2's value with shared crowding where it differs. Each cycle has its own list of steps, whose choice can change a carbon-bearing precursor's growth hundreds of times, and decide whether there is any. A full layer can jam, since a step's products need their whole size in it, which can give a false lack of growth. Growth can be very sensitive to those sizes: making one residue 7% smaller cut one cycle's a hundredfold, and giving fragments that differ only in H their own sizes, in place of one, moved some onsets by over 200 K, in several functionals alike. Growth counts as the film's where it's near its composition, the precursor doesn't go on depositing with its residues, and no one foreign solid stays favoured, with over one atom a nm² of its foreign elements on the face, through all the doses (in unlimited growth, the precursor's) of the last cycle, or of most of the last ones where they swing. One usually is after some dose, so a real film may be impure. Growth doesn't count as self-limited where a longer dose of the precursor, or of a co-reactant with Al or Zn, was found to raise the deposit steeply, to several layers. All four functionals put every checked deposition from a halide, a carbonyl or RuO4 too far uphill, by about half of its enthalpy's mean size, so a lack of growth, or etching, may be false even where they agree. This model missed our pass mark against published processes (70% of each outcome right, and temperatures within 50 K, better than guessing their median and 75% in order). So did an earlier version, whose cases guided its changes. It ran at its own doses, on flat faces, and is fitted to no case, but wasn't built blind to any. Growth counted, self-limited or not, at any temperature that the paper tried, unless one foreign solid stayed favoured. The figures are rev-vdW-DF2's. Its new cases are too few for a pass. Of 6 processes that grew the metal, it grew it in 3, but all of those are just old cases with one more dose. In 6 that grew an oxide or a nitride, it grew no metal, but nothing else either. For 7 precursors, its temperatures of decomposition were a mean 219 K from the published ones (42% of the absolute temperature; +162 K with its sign), or 120 K (23%; +40 K) if their carbon can become graphite, against 85 K for guessing their median. Many of the published ones are only upper bounds, and one is disputed. On the old cases, which are no test of the changes, it grew the metal in 19 of the 24 that did (RPBE in 4, and rev-vdW-DF2 in 2 if every adsorbate crowds every other), and wrongly in 3 of the 11 that didn't. It was off by 78 K (16%; +58 K) in 18 lowest reported temperatures of growth, against 47 K for guessing, and by 267 K (50%; +255 K) in 8 of decomposition, or 126 K (24%; +37 K) with graphite, against 86 K. Temperatures outside 50 to 650 °C count as those ends, and without graphite 9 of the 15 precursors didn't decompose below 650 °C. Most of the processes that grew the metal burn the ligands of Ru, Rh or Ir, and none confirms the model's growth from a chloride, or of a silicide or an aluminide. The model also missed our pass mark on published processes for Co, Cu, Ni, Pt, W and four nitrides, with no silicide or aluminide among them. They were listed beforehand, but the model was then changed after runs on closely related cycles, and a few weren't calculated. In rev-vdW-DF2 it grew the metal in 13 of 15 that did (7 if every adsorbate crowds every other, and 4 in RPBE), though two of those were only a Cu precursor's own decomposition. The count stayed at 13 until more of nitrogen's steps were added, which made it 14, but that came after these results had been seen, so the gain is no test. It grew the metal in just 2 of 12 more that had been set aside as poorer tests. It grew a conducting nitride in 2 of 10 that did, and only from 450 °C. Of 28 that gave an oxide, another nitride or nothing, it wrongly grew the conductor in 11 (4 with that crowding), and nothing in 14. With O₂ or O₃ as the only co-reactant, all 12 processes of Co, Cu, Ni and W really gave oxides, but it gave the metal in 7. It was off by a mean 122 K (23% of the absolute temperature; +89 K with its sign) in 11 lowest reported temperatures of growth, most of all on the nitrides, against 79 K for guessing their median. In 11 temperatures of decomposition, many only bounds and none on Cu or Ni, it was off by 264 K (51%; +264 K), or 135 K (26%; +84 K) with graphite, against 66 K. Those figures count as 650 °C the 2 that didn't grow below that, and the 7 that didn't decompose (1 with graphite)."], "members": [{"member": "Al(CH3)3", "note": "None up to 923 K in rev-vdW-DF2, r²SCAN+rVV10, optB88-vdW and RPBE. As the precursor lands, a ligand already lets go of much of its hold on the metal, so its binding includes that, and its first barriers aren't those of the whole molecule. Whether a search finds such a form is partly chance, and can make similar precursors' binding differ by over 2 eV. The precursor's carbon has no sink in the model's main runs, so any that stays shuts the face, and limits the growth by assumption. A lack of deposition by the precursor alone, or a window's upper end, is therefore no sign that it's stable. In the other limit, if its carbon can also become graphite with no barrier, which may be too easy, the precursor alone first goes on depositing at 150 °C in rev-vdW-DF2. Only bare C atoms and chains become graphite, so any other fragments can jam the face, and delay that by over 100 K."}, {"member": "B2H6", "note": "None up to 923 K in rev-vdW-DF2, r²SCAN+rVV10, optB88-vdW and RPBE. As the precursor lands, a ligand already lets go of much of its hold on the metal, so its binding includes that, and its first barriers aren't those of the whole molecule. Whether a search finds such a form is partly chance, and can make similar precursors' binding differ by over 2 eV. The precursor's carbon has no sink in the model's main runs, so any that stays shuts the face, and limits the growth by assumption. A lack of deposition by the precursor alone, or a window's upper end, is therefore no sign that it's stable. In the other limit, if its carbon can also become graphite with no barrier, which may be too easy, the precursor alone first goes on depositing at 150 °C in rev-vdW-DF2. Only bare C atoms and chains become graphite, so any other fragments can jam the face, and delay that by over 100 K."}, {"member": "CH3OH", "note": "None up to 923 K in rev-vdW-DF2, r²SCAN+rVV10, optB88-vdW and RPBE. As the precursor lands, a ligand already lets go of much of its hold on the metal, so its binding includes that, and its first barriers aren't those of the whole molecule. Whether a search finds such a form is partly chance, and can make similar precursors' binding differ by over 2 eV. The precursor's carbon has no sink in the model's main runs, so any that stays shuts the face, and limits the growth by assumption. A lack of deposition by the precursor alone, or a window's upper end, is therefore no sign that it's stable. In the other limit, if its carbon can also become graphite with no barrier, which may be too easy, the precursor alone first goes on depositing at 150 °C in rev-vdW-DF2. Only bare C atoms and chains become graphite, so any other fragments can jam the face, and delay that by over 100 K."}, {"member": "H2", "note": "None up to 923 K in rev-vdW-DF2, r²SCAN+rVV10, optB88-vdW and RPBE. The cycles already deposit from 573 K in rev-vdW-DF2 (solid C), 573 K in r²SCAN+rVV10 (solid C) and 598 K in optB88-vdW (solid C), and only the favouring of that solid keeps this from counting. How much of it would form wasn't calculated. As the precursor lands, a ligand already lets go of much of its hold on the metal, so its binding includes that, and its first barriers aren't those of the whole molecule. Whether a search finds such a form is partly chance, and can make similar precursors' binding differ by over 2 eV. The precursor's carbon has no sink in the model's main runs, so any that stays shuts the face, and limits the growth by assumption. A lack of deposition by the precursor alone, or a window's upper end, is therefore no sign that it's stable. In the other limit, if its carbon can also become graphite with no barrier, which may be too easy, the precursor alone first goes on depositing at 150 °C in rev-vdW-DF2. Only bare C atoms and chains become graphite, so any other fragments can jam the face, and delay that by over 100 K."}, {"member": "H2O", "note": "None up to 923 K in RPBE. With shared crowding, none. The cycles already deposit from 473 K in rev-vdW-DF2 (solid C), 498 K in r²SCAN+rVV10 (solid C) and 423 K in optB88-vdW (solid C), and only the favouring of that solid keeps this from counting. How much of it would form wasn't calculated. At 325 °C rev-vdW-DF2 favours solid C after Ru(acac)2(CO)2, by 0.63 eV an atom; and RuO2 after H2O, by 0.10 eV an atom. The model keeps such atoms on top, for another dose to remove, so a real film may be less pure, or that solid. As the precursor lands, a ligand already lets go of much of its hold on the metal, so its binding includes that, and its first barriers aren't those of the whole molecule. Whether a search finds such a form is partly chance, and can make similar precursors' binding differ by over 2 eV. The precursor's carbon has no sink in the model's main runs, so any that stays shuts the face, and limits the growth by assumption. A lack of deposition by the precursor alone, or a window's upper end, is therefore no sign that it's stable. In the other limit, if its carbon can also become graphite with no barrier, which may be too easy, the precursor alone first goes on depositing at 150 °C in rev-vdW-DF2. Only bare C atoms and chains become graphite, so any other fragments can jam the face, and delay that by over 100 K.", "rev-vdW-DF2": 523.0, "r²SCAN+rVV10": 548.0, "optB88-vdW": 498.0}, {"member": "HCOOH", "note": "None up to 923 K in RPBE. With shared crowding, none. The cycles already deposit from 548 K in rev-vdW-DF2 (solid C), 573 K in r²SCAN+rVV10 (solid C) and 548 K in optB88-vdW (solid C), and only the favouring of that solid keeps this from counting. How much of it would form wasn't calculated. At 375 °C rev-vdW-DF2 favours solid C after Ru(acac)2(CO)2, by 0.64 eV an atom. The model keeps such atoms on top, for another dose to remove, so a real film may be less pure, or that solid. As the precursor lands, a ligand already lets go of much of its hold on the metal, so its binding includes that, and its first barriers aren't those of the whole molecule. Whether a search finds such a form is partly chance, and can make similar precursors' binding differ by over 2 eV. The precursor's carbon has no sink in the model's main runs, so any that stays shuts the face, and limits the growth by assumption. A lack of deposition by the precursor alone, or a window's upper end, is therefore no sign that it's stable. In the other limit, if its carbon can also become graphite with no barrier, which may be too easy, the precursor alone first goes on depositing at 150 °C in rev-vdW-DF2. Only bare C atoms and chains become graphite, so any other fragments can jam the face, and delay that by over 100 K.", "rev-vdW-DF2": 598.0, "r²SCAN+rVV10": 648.0, "optB88-vdW": 598.0}, {"member": "N2H4", "note": "None up to 923 K in RPBE. With shared crowding, 698 K. The cycles already deposit from 573 K in rev-vdW-DF2 (solid C) and 598 K in r²SCAN+rVV10 (solid C), and only the favouring of that solid keeps this from counting. How much of it would form wasn't calculated. At 375 °C rev-vdW-DF2 favours solid C after Ru(acac)2(CO)2, by 0.71 eV an atom. The model keeps such atoms on top, for another dose to remove, so a real film may be less pure, or that solid. As the precursor lands, a ligand already lets go of much of its hold on the metal, so its binding includes that, and its first barriers aren't those of the whole molecule. Whether a search finds such a form is partly chance, and can make similar precursors' binding differ by over 2 eV. The precursor's carbon has no sink in the model's main runs, so any that stays shuts the face, and limits the growth by assumption. A lack of deposition by the precursor alone, or a window's upper end, is therefore no sign that it's stable. In the other limit, if its carbon can also become graphite with no barrier, which may be too easy, the precursor alone first goes on depositing at 150 °C in rev-vdW-DF2. Only bare C atoms and chains become graphite, so any other fragments can jam the face, and delay that by over 100 K.", "rev-vdW-DF2": 598.0, "r²SCAN+rVV10": 623.0, "optB88-vdW": 598.0}, {"member": "NH3", "note": "None up to 923 K in RPBE. With shared crowding, 798 K. The cycles already deposit from 598 K in rev-vdW-DF2 (solid C), 623 K in r²SCAN+rVV10 (solid C) and 623 K in optB88-vdW (solid C), and only the favouring of that solid keeps this from counting. How much of it would form wasn't calculated. At 375 °C rev-vdW-DF2 favours solid C after Ru(acac)2(CO)2, by 0.71 eV an atom. The model keeps such atoms on top, for another dose to remove, so a real film may be less pure, or that solid. As the precursor lands, a ligand already lets go of much of its hold on the metal, so its binding includes that, and its first barriers aren't those of the whole molecule. Whether a search finds such a form is partly chance, and can make similar precursors' binding differ by over 2 eV. The precursor's carbon has no sink in the model's main runs, so any that stays shuts the face, and limits the growth by assumption. A lack of deposition by the precursor alone, or a window's upper end, is therefore no sign that it's stable. In the other limit, if its carbon can also become graphite with no barrier, which may be too easy, the precursor alone first goes on depositing at 150 °C in rev-vdW-DF2. Only bare C atoms and chains become graphite, so any other fragments can jam the face, and delay that by over 100 K.", "rev-vdW-DF2": 623.0, "r²SCAN+rVV10": 673.0, "optB88-vdW": 673.0}, {"member": "O2", "note": "None up to 923 K in RPBE. With shared crowding, none. At 275 °C rev-vdW-DF2 favours solid C after Ru(acac)2(CO)2, by 0.64 eV an atom; and RuO2 after O2, by 0.70 eV an atom. The model keeps such atoms on top, for another dose to remove, so a real film may be less pure, or that solid. As the precursor lands, a ligand already lets go of much of its hold on the metal, so its binding includes that, and its first barriers aren't those of the whole molecule. Whether a search finds such a form is partly chance, and can make similar precursors' binding differ by over 2 eV. The precursor's carbon has no sink in the model's main runs, so any that stays shuts the face, and limits the growth by assumption. A lack of deposition by the precursor alone, or a window's upper end, is therefore no sign that it's stable. In the other limit, if its carbon can also become graphite with no barrier, which may be too easy, the precursor alone first goes on depositing at 150 °C in rev-vdW-DF2. Only bare C atoms and chains become graphite, so any other fragments can jam the face, and delay that by over 100 K. RuO3 leaves as fast as its vapour pressure in the model allows at 625 to 650 °C in r²SCAN+rVV10. That rate is an upper bound, and the pressure can be several powers of ten off, so any etching, onset or end of growth there is unsure. Up to 400 °C the film is etched as RuO4 in only some functionals (325 to 400 °C in RPBE), so that may be their error. Near or below the simulated amounts of O*, DFT's layers rebuild the face or react, so their saturation is unsure, and a real face may go on reacting.", "rev-vdW-DF2": 423.0, "r²SCAN+rVV10": 423.0, "optB88-vdW": 423.0}, {"member": "O2 and then H2", "note": "None up to 923 K in RPBE. Perhaps lower in rev-vdW-DF2 and optB88-vdW. With shared crowding, 648 K. At 225 °C rev-vdW-DF2 favours solid C after Ru(acac)2(CO)2, by 0.67 eV an atom; and RuO2 after O2, by 0.74 eV an atom. The model keeps such atoms on top, for another dose to remove, so a real film may be less pure, or that solid. As the precursor lands, a ligand already lets go of much of its hold on the metal, so its binding includes that, and its first barriers aren't those of the whole molecule. Whether a search finds such a form is partly chance, and can make similar precursors' binding differ by over 2 eV. The precursor's carbon has no sink in the model's main runs, so any that stays shuts the face, and limits the growth by assumption. A lack of deposition by the precursor alone, or a window's upper end, is therefore no sign that it's stable. In the other limit, if its carbon can also become graphite with no barrier, which may be too easy, the precursor alone first goes on depositing at 150 °C in rev-vdW-DF2. Only bare C atoms and chains become graphite, so any other fragments can jam the face, and delay that by over 100 K. RuO3 leaves as fast as its vapour pressure in the model allows at 625 to 650 °C in r²SCAN+rVV10. That rate is an upper bound, and the pressure can be several powers of ten off, so any etching, onset or end of growth there is unsure. Up to 400 °C the film is etched as RuO4 in only some functionals (325 to 400 °C in RPBE), so that may be their error. Near or below the simulated amounts of O*, DFT's layers rebuild the face or react, so their saturation is unsure, and a real face may go on reacting.", "rev-vdW-DF2": 323.0, "r²SCAN+rVV10": 348.0, "optB88-vdW": 323.0}, {"member": "O3", "note": "None up to 923 K in RPBE. With shared crowding, none. At 275 °C rev-vdW-DF2 favours solid C after Ru(acac)2(CO)2, by 0.64 eV an atom; and RuO2 after O3, by 0.73 eV an atom. The model keeps such atoms on top, for another dose to remove, so a real film may be less pure, or that solid. As the precursor lands, a ligand already lets go of much of its hold on the metal, so its binding includes that, and its first barriers aren't those of the whole molecule. Whether a search finds such a form is partly chance, and can make similar precursors' binding differ by over 2 eV. The precursor's carbon has no sink in the model's main runs, so any that stays shuts the face, and limits the growth by assumption. A lack of deposition by the precursor alone, or a window's upper end, is therefore no sign that it's stable. In the other limit, if its carbon can also become graphite with no barrier, which may be too easy, the precursor alone first goes on depositing at 150 °C in rev-vdW-DF2. Only bare C atoms and chains become graphite, so any other fragments can jam the face, and delay that by over 100 K. RuO3 leaves as fast as its vapour pressure in the model allows at 650 °C in r²SCAN+rVV10. That rate is an upper bound, and the pressure can be several powers of ten off, so any etching, onset or end of growth there is unsure. Up to 400 °C the film is etched as RuO4 in only some functionals (325 to 400 °C in RPBE), so that may be their error. Near or below the simulated amounts of O*, DFT's layers rebuild the face or react, so their saturation is unsure, and a real face may go on reacting.", "rev-vdW-DF2": 423.0, "r²SCAN+rVV10": 423.0, "optB88-vdW": 423.0}, {"member": "O3 and then H2", "note": "None up to 923 K in RPBE. Perhaps lower in rev-vdW-DF2 and optB88-vdW. With shared crowding, 648 K. At 225 °C rev-vdW-DF2 favours solid C after Ru(acac)2(CO)2, by 0.67 eV an atom; and RuO2 after O3, by 0.77 eV an atom. The model keeps such atoms on top, for another dose to remove, so a real film may be less pure, or that solid. As the precursor lands, a ligand already lets go of much of its hold on the metal, so its binding includes that, and its first barriers aren't those of the whole molecule. Whether a search finds such a form is partly chance, and can make similar precursors' binding differ by over 2 eV. The precursor's carbon has no sink in the model's main runs, so any that stays shuts the face, and limits the growth by assumption. A lack of deposition by the precursor alone, or a window's upper end, is therefore no sign that it's stable. In the other limit, if its carbon can also become graphite with no barrier, which may be too easy, the precursor alone first goes on depositing at 150 °C in rev-vdW-DF2. Only bare C atoms and chains become graphite, so any other fragments can jam the face, and delay that by over 100 K. RuO3 leaves as fast as its vapour pressure in the model allows at 650 °C in r²SCAN+rVV10. That rate is an upper bound, and the pressure can be several powers of ten off, so any etching, onset or end of growth there is unsure. Up to 400 °C the film is etched as RuO4 in only some functionals (325 to 400 °C in RPBE), so that may be their error. Near or below the simulated amounts of O*, DFT's layers rebuild the face or react, so their saturation is unsure, and a real face may go on reacting.", "rev-vdW-DF2": 323.0, "r²SCAN+rVV10": 348.0, "optB88-vdW": 323.0}, {"member": "Si2H6", "note": "None up to 923 K in rev-vdW-DF2, r²SCAN+rVV10, optB88-vdW and RPBE. As the precursor lands, a ligand already lets go of much of its hold on the metal, so its binding includes that, and its first barriers aren't those of the whole molecule. Whether a search finds such a form is partly chance, and can make similar precursors' binding differ by over 2 eV. The precursor's carbon has no sink in the model's main runs, so any that stays shuts the face, and limits the growth by assumption. A lack of deposition by the precursor alone, or a window's upper end, is therefore no sign that it's stable. In the other limit, if its carbon can also become graphite with no barrier, which may be too easy, the precursor alone first goes on depositing at 150 °C in rev-vdW-DF2. Only bare C atoms and chains become graphite, so any other fragments can jam the face, and delay that by over 100 K."}, {"member": "SiH4", "note": "None up to 923 K in rev-vdW-DF2, r²SCAN+rVV10, optB88-vdW and RPBE. As the precursor lands, a ligand already lets go of much of its hold on the metal, so its binding includes that, and its first barriers aren't those of the whole molecule. Whether a search finds such a form is partly chance, and can make similar precursors' binding differ by over 2 eV. The precursor's carbon has no sink in the model's main runs, so any that stays shuts the face, and limits the growth by assumption. A lack of deposition by the precursor alone, or a window's upper end, is therefore no sign that it's stable. In the other limit, if its carbon can also become graphite with no barrier, which may be too easy, the precursor alone first goes on depositing at 150 °C in rev-vdW-DF2. Only bare C atoms and chains become graphite, so any other fragments can jam the face, and delay that by over 100 K."}], "agreement": {"margin": 25.0, "all methods": {"on_each_member's_sign": {"agree": 8, "disagree": 0}, "on_each_pair's_order": {"agree": 23, "disagree": 0, "too_close_to_tell": 5}}, "r²SCAN+rVV10 against rev-vdW-DF2": {"on_each_member's_sign": {"agree": 8, "disagree": 0}, "on_each_pair's_order": {"agree": 23, "disagree": 0, "too_close_to_tell": 5}, "mean_difference": 25.0, "mean_absolute_difference_as_percent_of_the_mean_size": 5.2, "mean_absolute_difference_in_changes_between_members_as_percent_of_their_mean_size": 14.6}, "optB88-vdW against rev-vdW-DF2": {"on_each_member's_sign": {"agree": 8, "disagree": 0}, "on_each_pair's_order": {"agree": 23, "disagree": 0, "too_close_to_tell": 5}, "mean_difference": 3.12, "mean_absolute_difference_as_percent_of_the_mean_size": 2.0, "mean_absolute_difference_in_changes_between_members_as_percent_of_their_mean_size": 12.8}}}, {"quantity": "the width of the film's window of self-limited growth up to 400 °C, in K (25 for each temperature in it)", "methods_and_checks": ["Our own mean-field simulations of thermal ALD on one face of the film, every 25 °C from 50 to 650 °C, with rate constants from plane-wave DFT: rev-vdW-DF2's structures and vibrations, and each functional's single points. Doses are 10 Pa of the precursor for 2 s and 100 Pa of each co-reactant for 10 s. optB88-vdW is close kin to rev-vdW-DF2, and RPBE has no dispersion, which can give a molecule a false barrier to landing. The model has only the film's own surface and buries free carbon only where a quantity says so, so it can miss the decomposition that ends a real window. It assumes that by-products never return, so that an uphill cycle can run, that a dose of Si or B limits itself, and that just one layer of a compound film can react in a cycle, and mixes freely. It also assumes that H and a co-reactant's own species don't crowd the precursor's, though in DFT's layers they do. Many windows rest on that, so a note gives rev-vdW-DF2's value with shared crowding where it differs. Each cycle has its own list of steps, whose choice can change a carbon-bearing precursor's growth hundreds of times, and decide whether there is any. A full layer can jam, since a step's products need their whole size in it, which can give a false lack of growth. Growth can be very sensitive to those sizes: making one residue 7% smaller cut one cycle's a hundredfold, and giving fragments that differ only in H their own sizes, in place of one, moved some onsets by over 200 K, in several functionals alike. Growth counts as the film's where it's near its composition, the precursor doesn't go on depositing with its residues, and no one foreign solid stays favoured, with over one atom a nm² of its foreign elements on the face, through all the doses (in unlimited growth, the precursor's) of the last cycle, or of most of the last ones where they swing. One usually is after some dose, so a real film may be impure. Growth doesn't count as self-limited where a longer dose of the precursor, or of a co-reactant with Al or Zn, was found to raise the deposit steeply, to several layers. All four functionals put every checked deposition from a halide, a carbonyl or RuO4 too far uphill, by about half of its enthalpy's mean size, so a lack of growth, or etching, may be false even where they agree. This model missed our pass mark against published processes (70% of each outcome right, and temperatures within 50 K, better than guessing their median and 75% in order). So did an earlier version, whose cases guided its changes. It ran at its own doses, on flat faces, and is fitted to no case, but wasn't built blind to any. Growth counted, self-limited or not, at any temperature that the paper tried, unless one foreign solid stayed favoured. The figures are rev-vdW-DF2's. Its new cases are too few for a pass. Of 6 processes that grew the metal, it grew it in 3, but all of those are just old cases with one more dose. In 6 that grew an oxide or a nitride, it grew no metal, but nothing else either. For 7 precursors, its temperatures of decomposition were a mean 219 K from the published ones (42% of the absolute temperature; +162 K with its sign), or 120 K (23%; +40 K) if their carbon can become graphite, against 85 K for guessing their median. Many of the published ones are only upper bounds, and one is disputed. On the old cases, which are no test of the changes, it grew the metal in 19 of the 24 that did (RPBE in 4, and rev-vdW-DF2 in 2 if every adsorbate crowds every other), and wrongly in 3 of the 11 that didn't. It was off by 78 K (16%; +58 K) in 18 lowest reported temperatures of growth, against 47 K for guessing, and by 267 K (50%; +255 K) in 8 of decomposition, or 126 K (24%; +37 K) with graphite, against 86 K. Temperatures outside 50 to 650 °C count as those ends, and without graphite 9 of the 15 precursors didn't decompose below 650 °C. Most of the processes that grew the metal burn the ligands of Ru, Rh or Ir, and none confirms the model's growth from a chloride, or of a silicide or an aluminide. The model also missed our pass mark on published processes for Co, Cu, Ni, Pt, W and four nitrides, with no silicide or aluminide among them. They were listed beforehand, but the model was then changed after runs on closely related cycles, and a few weren't calculated. In rev-vdW-DF2 it grew the metal in 13 of 15 that did (7 if every adsorbate crowds every other, and 4 in RPBE), though two of those were only a Cu precursor's own decomposition. The count stayed at 13 until more of nitrogen's steps were added, which made it 14, but that came after these results had been seen, so the gain is no test. It grew the metal in just 2 of 12 more that had been set aside as poorer tests. It grew a conducting nitride in 2 of 10 that did, and only from 450 °C. Of 28 that gave an oxide, another nitride or nothing, it wrongly grew the conductor in 11 (4 with that crowding), and nothing in 14. With O₂ or O₃ as the only co-reactant, all 12 processes of Co, Cu, Ni and W really gave oxides, but it gave the metal in 7. It was off by a mean 122 K (23% of the absolute temperature; +89 K with its sign) in 11 lowest reported temperatures of growth, most of all on the nitrides, against 79 K for guessing their median. In 11 temperatures of decomposition, many only bounds and none on Cu or Ni, it was off by 264 K (51%; +264 K), or 135 K (26%; +84 K) with graphite, against 66 K. Those figures count as 650 °C the 2 that didn't grow below that, and the 7 that didn't decompose (1 with graphite)."], "members": [{"member": "Al(CH3)3", "note": "As the precursor lands, a ligand already lets go of much of its hold on the metal, so its binding includes that, and its first barriers aren't those of the whole molecule. Whether a search finds such a form is partly chance, and can make similar precursors' binding differ by over 2 eV. The precursor's carbon has no sink in the model's main runs, so any that stays shuts the face, and limits the growth by assumption. A lack of deposition by the precursor alone, or a window's upper end, is therefore no sign that it's stable. In the other limit, if its carbon can also become graphite with no barrier, which may be too easy, the precursor alone first goes on depositing at 150 °C in rev-vdW-DF2. Only bare C atoms and chains become graphite, so any other fragments can jam the face, and delay that by over 100 K.", "rev-vdW-DF2": 0.0, "r²SCAN+rVV10": 0.0, "optB88-vdW": 0.0, "RPBE": 0.0}, {"member": "B2H6", "note": "As the precursor lands, a ligand already lets go of much of its hold on the metal, so its binding includes that, and its first barriers aren't those of the whole molecule. Whether a search finds such a form is partly chance, and can make similar precursors' binding differ by over 2 eV. The precursor's carbon has no sink in the model's main runs, so any that stays shuts the face, and limits the growth by assumption. A lack of deposition by the precursor alone, or a window's upper end, is therefore no sign that it's stable. In the other limit, if its carbon can also become graphite with no barrier, which may be too easy, the precursor alone first goes on depositing at 150 °C in rev-vdW-DF2. Only bare C atoms and chains become graphite, so any other fragments can jam the face, and delay that by over 100 K.", "rev-vdW-DF2": 0.0, "r²SCAN+rVV10": 0.0, "optB88-vdW": 0.0, "RPBE": 0.0}, {"member": "CH3OH", "note": "As the precursor lands, a ligand already lets go of much of its hold on the metal, so its binding includes that, and its first barriers aren't those of the whole molecule. Whether a search finds such a form is partly chance, and can make similar precursors' binding differ by over 2 eV. The precursor's carbon has no sink in the model's main runs, so any that stays shuts the face, and limits the growth by assumption. A lack of deposition by the precursor alone, or a window's upper end, is therefore no sign that it's stable. In the other limit, if its carbon can also become graphite with no barrier, which may be too easy, the precursor alone first goes on depositing at 150 °C in rev-vdW-DF2. Only bare C atoms and chains become graphite, so any other fragments can jam the face, and delay that by over 100 K.", "rev-vdW-DF2": 0.0, "r²SCAN+rVV10": 0.0, "optB88-vdW": 0.0, "RPBE": 0.0}, {"member": "H2", "note": "As the precursor lands, a ligand already lets go of much of its hold on the metal, so its binding includes that, and its first barriers aren't those of the whole molecule. Whether a search finds such a form is partly chance, and can make similar precursors' binding differ by over 2 eV. The precursor's carbon has no sink in the model's main runs, so any that stays shuts the face, and limits the growth by assumption. A lack of deposition by the precursor alone, or a window's upper end, is therefore no sign that it's stable. In the other limit, if its carbon can also become graphite with no barrier, which may be too easy, the precursor alone first goes on depositing at 150 °C in rev-vdW-DF2. Only bare C atoms and chains become graphite, so any other fragments can jam the face, and delay that by over 100 K.", "rev-vdW-DF2": 0.0, "r²SCAN+rVV10": 0.0, "optB88-vdW": 0.0, "RPBE": 0.0}, {"member": "H2O", "note": "With shared crowding, 0 K. The precursor's own deposition leaves 0 K of rev-vdW-DF2's window if its carbon can also become graphite with no barrier. At 325 °C rev-vdW-DF2 favours solid C after Ru(acac)2(CO)2, by 0.63 eV an atom; and RuO2 after H2O, by 0.10 eV an atom. The model keeps such atoms on top, for another dose to remove, so a real film may be less pure, or that solid. As the precursor lands, a ligand already lets go of much of its hold on the metal, so its binding includes that, and its first barriers aren't those of the whole molecule. Whether a search finds such a form is partly chance, and can make similar precursors' binding differ by over 2 eV. The precursor's carbon has no sink in the model's main runs, so any that stays shuts the face, and limits the growth by assumption. A lack of deposition by the precursor alone, or a window's upper end, is therefore no sign that it's stable. In the other limit, if its carbon can also become graphite with no barrier, which may be too easy, the precursor alone first goes on depositing at 150 °C in rev-vdW-DF2. Only bare C atoms and chains become graphite, so any other fragments can jam the face, and delay that by over 100 K.", "rev-vdW-DF2": 175.0, "r²SCAN+rVV10": 150.0, "optB88-vdW": 200.0, "RPBE": 0.0}, {"member": "HCOOH", "note": "With shared crowding, 0 K. The precursor's own deposition leaves 0 K of rev-vdW-DF2's window if its carbon can also become graphite with no barrier. At 375 °C rev-vdW-DF2 favours solid C after Ru(acac)2(CO)2, by 0.64 eV an atom. The model keeps such atoms on top, for another dose to remove, so a real film may be less pure, or that solid. As the precursor lands, a ligand already lets go of much of its hold on the metal, so its binding includes that, and its first barriers aren't those of the whole molecule. Whether a search finds such a form is partly chance, and can make similar precursors' binding differ by over 2 eV. The precursor's carbon has no sink in the model's main runs, so any that stays shuts the face, and limits the growth by assumption. A lack of deposition by the precursor alone, or a window's upper end, is therefore no sign that it's stable. In the other limit, if its carbon can also become graphite with no barrier, which may be too easy, the precursor alone first goes on depositing at 150 °C in rev-vdW-DF2. Only bare C atoms and chains become graphite, so any other fragments can jam the face, and delay that by over 100 K.", "rev-vdW-DF2": 100.0, "r²SCAN+rVV10": 50.0, "optB88-vdW": 100.0, "RPBE": 0.0}, {"member": "N2H4", "note": "With shared crowding, 0 K. The precursor's own deposition leaves 0 K of rev-vdW-DF2's window if its carbon can also become graphite with no barrier. At 375 °C rev-vdW-DF2 favours solid C after Ru(acac)2(CO)2, by 0.71 eV an atom. The model keeps such atoms on top, for another dose to remove, so a real film may be less pure, or that solid. As the precursor lands, a ligand already lets go of much of its hold on the metal, so its binding includes that, and its first barriers aren't those of the whole molecule. Whether a search finds such a form is partly chance, and can make similar precursors' binding differ by over 2 eV. The precursor's carbon has no sink in the model's main runs, so any that stays shuts the face, and limits the growth by assumption. A lack of deposition by the precursor alone, or a window's upper end, is therefore no sign that it's stable. In the other limit, if its carbon can also become graphite with no barrier, which may be too easy, the precursor alone first goes on depositing at 150 °C in rev-vdW-DF2. Only bare C atoms and chains become graphite, so any other fragments can jam the face, and delay that by over 100 K.", "rev-vdW-DF2": 100.0, "r²SCAN+rVV10": 75.0, "optB88-vdW": 100.0, "RPBE": 0.0}, {"member": "NH3", "note": "With shared crowding, 0 K. The precursor's own deposition leaves 0 K of rev-vdW-DF2's window if its carbon can also become graphite with no barrier. At 375 °C rev-vdW-DF2 favours solid C after Ru(acac)2(CO)2, by 0.71 eV an atom. The model keeps such atoms on top, for another dose to remove, so a real film may be less pure, or that solid. As the precursor lands, a ligand already lets go of much of its hold on the metal, so its binding includes that, and its first barriers aren't those of the whole molecule. Whether a search finds such a form is partly chance, and can make similar precursors' binding differ by over 2 eV. The precursor's carbon has no sink in the model's main runs, so any that stays shuts the face, and limits the growth by assumption. A lack of deposition by the precursor alone, or a window's upper end, is therefore no sign that it's stable. In the other limit, if its carbon can also become graphite with no barrier, which may be too easy, the precursor alone first goes on depositing at 150 °C in rev-vdW-DF2. Only bare C atoms and chains become graphite, so any other fragments can jam the face, and delay that by over 100 K.", "rev-vdW-DF2": 75.0, "r²SCAN+rVV10": 25.0, "optB88-vdW": 25.0, "RPBE": 0.0}, {"member": "O2", "note": "With shared crowding, 0 K. The precursor's own deposition leaves 0 K of rev-vdW-DF2's window if its carbon can also become graphite with no barrier. At 275 °C rev-vdW-DF2 favours solid C after Ru(acac)2(CO)2, by 0.64 eV an atom; and RuO2 after O2, by 0.70 eV an atom. The model keeps such atoms on top, for another dose to remove, so a real film may be less pure, or that solid. As the precursor lands, a ligand already lets go of much of its hold on the metal, so its binding includes that, and its first barriers aren't those of the whole molecule. Whether a search finds such a form is partly chance, and can make similar precursors' binding differ by over 2 eV. The precursor's carbon has no sink in the model's main runs, so any that stays shuts the face, and limits the growth by assumption. A lack of deposition by the precursor alone, or a window's upper end, is therefore no sign that it's stable. In the other limit, if its carbon can also become graphite with no barrier, which may be too easy, the precursor alone first goes on depositing at 150 °C in rev-vdW-DF2. Only bare C atoms and chains become graphite, so any other fragments can jam the face, and delay that by over 100 K. RuO3 leaves as fast as its vapour pressure in the model allows at 625 to 650 °C in r²SCAN+rVV10. That rate is an upper bound, and the pressure can be several powers of ten off, so any etching, onset or end of growth there is unsure. Up to 400 °C the film is etched as RuO4 in only some functionals (325 to 400 °C in RPBE), so that may be their error. Near or below the simulated amounts of O*, DFT's layers rebuild the face or react, so their saturation is unsure, and a real face may go on reacting.", "rev-vdW-DF2": 275.0, "r²SCAN+rVV10": 275.0, "optB88-vdW": 275.0, "RPBE": 0.0}, {"member": "O2 and then H2", "note": "With shared crowding, 50 K. The precursor's own deposition leaves 100 K of rev-vdW-DF2's window if its carbon can also become graphite with no barrier. At 225 °C rev-vdW-DF2 favours solid C after Ru(acac)2(CO)2, by 0.67 eV an atom; and RuO2 after O2, by 0.74 eV an atom. The model keeps such atoms on top, for another dose to remove, so a real film may be less pure, or that solid. As the precursor lands, a ligand already lets go of much of its hold on the metal, so its binding includes that, and its first barriers aren't those of the whole molecule. Whether a search finds such a form is partly chance, and can make similar precursors' binding differ by over 2 eV. The precursor's carbon has no sink in the model's main runs, so any that stays shuts the face, and limits the growth by assumption. A lack of deposition by the precursor alone, or a window's upper end, is therefore no sign that it's stable. In the other limit, if its carbon can also become graphite with no barrier, which may be too easy, the precursor alone first goes on depositing at 150 °C in rev-vdW-DF2. Only bare C atoms and chains become graphite, so any other fragments can jam the face, and delay that by over 100 K. RuO3 leaves as fast as its vapour pressure in the model allows at 625 to 650 °C in r²SCAN+rVV10. That rate is an upper bound, and the pressure can be several powers of ten off, so any etching, onset or end of growth there is unsure. Up to 400 °C the film is etched as RuO4 in only some functionals (325 to 400 °C in RPBE), so that may be their error. Near or below the simulated amounts of O*, DFT's layers rebuild the face or react, so their saturation is unsure, and a real face may go on reacting.", "rev-vdW-DF2": 375.0, "r²SCAN+rVV10": 350.0, "optB88-vdW": 375.0, "RPBE": 0.0}, {"member": "O3", "note": "With shared crowding, 0 K. The precursor's own deposition leaves 0 K of rev-vdW-DF2's window if its carbon can also become graphite with no barrier. At 275 °C rev-vdW-DF2 favours solid C after Ru(acac)2(CO)2, by 0.64 eV an atom; and RuO2 after O3, by 0.73 eV an atom. The model keeps such atoms on top, for another dose to remove, so a real film may be less pure, or that solid. As the precursor lands, a ligand already lets go of much of its hold on the metal, so its binding includes that, and its first barriers aren't those of the whole molecule. Whether a search finds such a form is partly chance, and can make similar precursors' binding differ by over 2 eV. The precursor's carbon has no sink in the model's main runs, so any that stays shuts the face, and limits the growth by assumption. A lack of deposition by the precursor alone, or a window's upper end, is therefore no sign that it's stable. In the other limit, if its carbon can also become graphite with no barrier, which may be too easy, the precursor alone first goes on depositing at 150 °C in rev-vdW-DF2. Only bare C atoms and chains become graphite, so any other fragments can jam the face, and delay that by over 100 K. RuO3 leaves as fast as its vapour pressure in the model allows at 650 °C in r²SCAN+rVV10. That rate is an upper bound, and the pressure can be several powers of ten off, so any etching, onset or end of growth there is unsure. Up to 400 °C the film is etched as RuO4 in only some functionals (325 to 400 °C in RPBE), so that may be their error. Near or below the simulated amounts of O*, DFT's layers rebuild the face or react, so their saturation is unsure, and a real face may go on reacting.", "rev-vdW-DF2": 275.0, "r²SCAN+rVV10": 275.0, "optB88-vdW": 275.0, "RPBE": 0.0}, {"member": "O3 and then H2", "note": "With shared crowding, 50 K. The precursor's own deposition leaves 100 K of rev-vdW-DF2's window if its carbon can also become graphite with no barrier. At 225 °C rev-vdW-DF2 favours solid C after Ru(acac)2(CO)2, by 0.67 eV an atom; and RuO2 after O3, by 0.77 eV an atom. The model keeps such atoms on top, for another dose to remove, so a real film may be less pure, or that solid. As the precursor lands, a ligand already lets go of much of its hold on the metal, so its binding includes that, and its first barriers aren't those of the whole molecule. Whether a search finds such a form is partly chance, and can make similar precursors' binding differ by over 2 eV. The precursor's carbon has no sink in the model's main runs, so any that stays shuts the face, and limits the growth by assumption. A lack of deposition by the precursor alone, or a window's upper end, is therefore no sign that it's stable. In the other limit, if its carbon can also become graphite with no barrier, which may be too easy, the precursor alone first goes on depositing at 150 °C in rev-vdW-DF2. Only bare C atoms and chains become graphite, so any other fragments can jam the face, and delay that by over 100 K. RuO3 leaves as fast as its vapour pressure in the model allows at 650 °C in r²SCAN+rVV10. That rate is an upper bound, and the pressure can be several powers of ten off, so any etching, onset or end of growth there is unsure. Up to 400 °C the film is etched as RuO4 in only some functionals (325 to 400 °C in RPBE), so that may be their error. Near or below the simulated amounts of O*, DFT's layers rebuild the face or react, so their saturation is unsure, and a real face may go on reacting.", "rev-vdW-DF2": 375.0, "r²SCAN+rVV10": 350.0, "optB88-vdW": 375.0, "RPBE": 0.0}, {"member": "Si2H6", "note": "As the precursor lands, a ligand already lets go of much of its hold on the metal, so its binding includes that, and its first barriers aren't those of the whole molecule. Whether a search finds such a form is partly chance, and can make similar precursors' binding differ by over 2 eV. The precursor's carbon has no sink in the model's main runs, so any that stays shuts the face, and limits the growth by assumption. A lack of deposition by the precursor alone, or a window's upper end, is therefore no sign that it's stable. In the other limit, if its carbon can also become graphite with no barrier, which may be too easy, the precursor alone first goes on depositing at 150 °C in rev-vdW-DF2. Only bare C atoms and chains become graphite, so any other fragments can jam the face, and delay that by over 100 K.", "rev-vdW-DF2": 0.0, "r²SCAN+rVV10": 0.0, "optB88-vdW": 0.0, "RPBE": 0.0}, {"member": "SiH4", "note": "As the precursor lands, a ligand already lets go of much of its hold on the metal, so its binding includes that, and its first barriers aren't those of the whole molecule. Whether a search finds such a form is partly chance, and can make similar precursors' binding differ by over 2 eV. The precursor's carbon has no sink in the model's main runs, so any that stays shuts the face, and limits the growth by assumption. A lack of deposition by the precursor alone, or a window's upper end, is therefore no sign that it's stable. In the other limit, if its carbon can also become graphite with no barrier, which may be too easy, the precursor alone first goes on depositing at 150 °C in rev-vdW-DF2. Only bare C atoms and chains become graphite, so any other fragments can jam the face, and delay that by over 100 K.", "rev-vdW-DF2": 0.0, "r²SCAN+rVV10": 0.0, "optB88-vdW": 0.0, "RPBE": 0.0}], "agreement": {"margin": 25.0, "all methods but RPBE": {"on_each_member's_sign": {"agree": 7, "disagree": 0, "too_close_to_tell": 7}, "on_each_pair's_order": {"agree": 65, "disagree": 0, "too_close_to_tell": 26}}, "all methods": {"on_each_member's_sign": {"agree": 0, "disagree": 0, "too_close_to_tell": 14}, "on_each_pair's_order": {"agree": 0, "disagree": 0, "too_close_to_tell": 91}}, "r²SCAN+rVV10 against rev-vdW-DF2": {"on_each_member's_sign": {"agree": 7, "disagree": 0, "too_close_to_tell": 7}, "on_each_pair's_order": {"agree": 65, "disagree": 0, "too_close_to_tell": 26}, "mean_difference": -14.3, "mean_absolute_difference_as_percent_of_the_mean_size": 11.4, "mean_absolute_difference_in_changes_between_members_as_percent_of_their_mean_size": 12.3}, "optB88-vdW against rev-vdW-DF2": {"on_each_member's_sign": {"agree": 7, "disagree": 0, "too_close_to_tell": 7}, "on_each_pair's_order": {"agree": 65, "disagree": 0, "too_close_to_tell": 26}, "mean_difference": -1.79, "mean_absolute_difference_as_percent_of_the_mean_size": 4.3, "mean_absolute_difference_in_changes_between_members_as_percent_of_their_mean_size": 6.7}, "RPBE against rev-vdW-DF2": {"on_each_member's_sign": {"agree": 0, "disagree": 0, "too_close_to_tell": 14}, "on_each_pair's_order": {"agree": 0, "disagree": 0, "too_close_to_tell": 91}, "mean_difference": -125.0, "mean_absolute_difference_as_percent_of_the_mean_size": 100.0, "mean_absolute_difference_in_changes_between_members_as_percent_of_their_mean_size": 100.0}}}]}